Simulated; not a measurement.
{"formula": "CuGeIrS4", "space_group": "Imma", "property": "Seebeck coefficient against doping and temperature", "of": {"carriers": "holes"}, "method": {"name": "Boltzmann equation at a constant relaxation time, on r²SCAN's bands with spin–orbit coupling", "program": "The DFT code and BoltzTraP2 26.3.1", "known_error": "In our tests on 18 doped crystals with gaps under 1 eV in r²SCAN, it missed 76 measured coefficients by 24 μV/K in the median, and nine in ten by under 100."}, "notes": ["BoltzTraP2 interpolated the bands from 185 k-points that symmetry leaves distinct, and misses further points near the edges by about 2 meV.", "Each mass is that of one parabolic band with as many holes and the same conductivity or Seebeck coefficient. Those are of the holes alone, and count the undoped crystal's own among them.", "The values without an axis are for grains of all orientations side by side.", "While one sign of carrier conducts, the coefficient depends on how the relaxation time changes with energy, and not on its length. The second set of values has scattering in proportion to the density of states, which in doped crystals missed measurements by more, nearly always falling short, and sometimes had the wrong sign.", "Doping only moves the Fermi level in the static crystal's bands, which is crude at 10²¹ per cm³. Phonon drag and polarons are left out, and whether the crystal can be so doped or so heated isn't calculated.", "The remaining notes are on the crystal's structure and ground state.", "r²SCAN puts Cu's and Ag's filled d levels too high, so such a compound's gap is typically 0.6 to 1.1 eV too narrow, and can close."], "caution": "Some of these results are doubtful; see the notes after them.", "values": {"net_doping_per_cm3": [1e+18, 1e+19, 1e+20, 1e+21], "seebeck_coefficient_microvolt_per_K": {"300 K": [557, 361, 182, 75], "600 K": [679, 489, 297, 138], "900 K": [-36, 500, 363, 182]}, "seebeck_coefficient_with_scattering_by_density_of_states_microvolt_per_K": {"300 K": [479, 283, 103, -13], "600 K": [548, 390, 198, 36], "900 K": [-404, 182, 263, 88]}, "seebeck_coefficient_by_axis_microvolt_per_K": {"a": {"300 K": [561, 365, 190, 103], "600 K": [696, 528, 338, 187], "900 K": [-330, 435, 414, 235]}, "b": {"300 K": [561, 364, 184, 67], "600 K": [677, 482, 289, 125], "900 K": [228, 520, 350, 166]}, "c": {"300 K": [541, 345, 169, 96], "600 K": [679, 496, 307, 159], "900 K": [-216, 470, 383, 206]}}, "conductivity_over_relaxation_time_1e18_per_ohm_m_s": {"300 K": [0.038, 0.37, 3.4, 21], "600 K": [0.024, 0.23, 2.2, 16], "900 K": [0.069, 0.16, 1.5, 12]}, "conductivity_over_relaxation_time_by_axis_1e18_per_ohm_m_s": {"a": {"300 K": [0.0085, 0.084, 0.77, 5.6], "600 K": [0.0063, 0.061, 0.6, 5.2], "900 K": [0.051, 0.06, 0.51, 4.7]}, "b": {"300 K": [0.084, 0.84, 7.8, 46], "600 K": [0.052, 0.52, 4.9, 34], "900 K": [0.097, 0.34, 3.2, 25]}, "c": {"300 K": [0.021, 0.2, 1.8, 11], "600 K": [0.012, 0.12, 1.2, 8.9], "900 K": [0.059, 0.096, 0.85, 7.4]}}, "undoped_seebeck_coefficient_microvolt_per_K": {"600 K": -201, "900 K": -218}, "undoped_seebeck_coefficient_with_scattering_by_density_of_states_microvolt_per_K": {"600 K": -595, "900 K": -426}, "undoped_seebeck_coefficient_by_axis_microvolt_per_K": {"a": {"600 K": -585, "900 K": -419}, "b": {"600 K": 213, "900 K": 26}, "c": {"600 K": -440, "900 K": -348}}, "undoped_conductivity_over_relaxation_time_1e18_per_ohm_m_s": {"600 K": 0.0032, "900 K": 0.077}, "undoped_conductivity_over_relaxation_time_by_axis_1e18_per_ohm_m_s": {"a": {"600 K": 0.0026, "900 K": 0.066}, "b": {"600 K": 0.0041, "900 K": 0.093}, "c": {"600 K": 0.0029, "900 K": 0.072}}, "undoped_carriers_of_each_sign_per_cm3": {"600 K": 4.5e+16, "900 K": 1.3e+18}, "fermi_level_below_the_valence_band_top_eV": {"300 K": [-0.1, -0.04, 0.03, 0.14], "600 K": [-0.28, -0.16, -0.04, 0.11], "900 K": [-0.45, -0.32, -0.14, 0.05]}, "conductivity_mass_in_electron_masses": {"300 K": [0.75, 0.75, 0.82, 1.4], "600 K": [1.2, 1.2, 1.3, 1.7], "900 K": [1.8, 1.8, 1.9, 2.3]}, "seebeck_mass_in_electron_masses": {"300 K": [1.6, 1.6, 1.8, 2.6], "600 K": [2.2, 2.2, 2.3, 2.7], "900 K": [2.6, 2.6, 2.6, 2.7]}, "highest_power_factor_over_relaxation_time_1e10_W_per_m_K2_s": {"300 K": 12, "600 K": 31, "900 K": 42}, "doping_at_that_power_factor_per_cm3": {"300 K": 3e+20, "600 K": 8e+20, "900 K": 1e+21}, "seebeck_coefficient_at_that_power_factor_microvolt_per_K": {"300 K": 122, "600 K": 154, "900 K": 182}, "gap_of_these_bands_eV": 0.78}, "structure": {"cell": {"a": 6.984, "b": 7.114, "c": 9.802}, "sites": [["Cu", "4e", 0, 0.25, 0.6214], ["Ge", "4c", 0.25, 0.25, 0.25], ["Ir", "4a", 0, 0, 0], ["S", "8h", 0, 0.0109, 0.2407], ["S", "8i", 0.2246, 0.25, 0.0076]], "relaxed_in": "r²SCAN", "starting_structure": "a guess, made by putting other elements into another crystal's structure, and relaxing or resizing it with learned potentials"}, "ground_state": {"method": "r²SCAN", "program": "dft", "energy_above_hull_meV_per_atom": 0, "magnetic_order": "none"}, "notes_on_the_results": {"notes": ["The undoped crystal's own electrons and holes change the coefficient by 10 μV/K or more up to 10¹⁹ per cm³ at 900 K, and the second set's often at heavier doping and lower temperature too. Those values, of which some even have their sign reversed, hang on the gap, and on giving electrons and holes the same relaxation time. r²SCAN usually makes a gap too narrow. HSE06 gives these bands a gap of 1.37 eV.", "The bands have a gap of 0.78 eV, against a gap of 0.76 eV without spin–orbit coupling.", "Within 0.3 eV of their top, the valence bands have maxima at a point near k = (0, 0, 0.31) (2 valleys), at a point near k = (0, 0.28, 0) (2 valleys, 0.11 eV lower), at the zone-boundary point k = (0.5, 0.5, 0.5) (2 valleys, 0.23 eV lower) and at Γ (one valley, 0.28 eV lower). Here k is in the reciprocal axes of the conventional cell. Valleys with a barrier of under 15 meV between them count as one.", "The undoped values hang on the gap, and the coefficient above all on the assumption that electrons and holes have the same relaxation time. At 600 K they hold only for a perfect crystal, since a real one's defects can outnumber so few carriers. At 300 K the gap is too wide for the sums to give them.", "The highest power factor is sought among the dopings of 10¹⁷ to 10²¹ per cm³ that give the coefficient the carriers' own sign, and leave the Fermi level within 0.5 eV of the gap. At 900 K it is still rising at one of those limits."]}, "run_times": {"this_property": ["r²SCAN+SOC single point with band energies, 3 runs (14 atoms, 72 k-points): from 23 s (bands at 38 k-points) to 33 s (bands at 75 k-points) on 16 vCPUs (AMD EPYC), summing to 89 s.", "BoltzTraP2, band interpolation and Boltzmann transport (14 atoms, 12 bands, 185 irreducible k-points): 6 s on 4 vCPUs (Intel Xeon).", "BoltzTraP2, band interpolation and search for valleys (14 atoms, 12 bands, 185 irreducible k-points): 3 s on 4 vCPUs (Intel Xeon).", "Together these used 24 vCPU-minutes."]}}